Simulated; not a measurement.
{"material": "Pm-3n W(111) on Fd-3m Ge(111)", "family": "metals on semiconductors and insulators", "design": {"substrate": "Ge", "film": "W Pm-3n", "fit": 1}, "method": "One abrupt interface between two stoichiometric slabs in vacuum, at 0 K, with the film strained to the substrate. Indices are on the axes of each space group's standard setting. Each crystal was relaxed beforehand in r²SCAN+rVV10 in VASP. The learned potential PET-MAD ranked its faces and endings, and with D3 chose the arrangement, and but for magnetic metals and some other magnets set the film's thinning and inner displacements and each slab's far face, which DFT holds as they are. r²SCAN+rVV10 in our DFT code (PAW, 480 eV, dipole correction) relaxed up to 6 Å on each side of the interface, and the same atoms of each slab alone, for up to three pairs of endings. The values are those of the pair with the highest work of separation less the cost of its two cuts, which is the potential's less what the bare slabs gain in DFT. Band edges are those of the unstrained bulk crystals in HSE06, plus any spin–orbit shift from r²SCAN in VASP, lined up by the atoms' potentials in each slab's middle, and followed to the interface along any field there.", "check_against_measurements": {"summary": "The barriers were compared with published measurements on 249 pairs, whatever face was measured and with a pair's two barriers related by its measured gap, and were 0.45 eV off for electrons and 0.53 for holes (root mean square), with the largest misses on wide gaps. Their differences between two substrates under one metal beat predicting none, though for electrons only narrowly without the gaps of over 5 eV, but those between two metals on one substrate didn't: they were 0.44 eV off against 0.38, though 70% of those measured at 0.2 eV or more had the right sign. The works were compared with those of 62 pairs, mostly from liquid drops on ceramics or glass and then raised by 28% (the median by which the solid metals' calculated surface energies exceed their liquids' measured surface tensions), and were 0.76 J/m² too high on average, most of all on nitrides, SiC and diamond, and their differences were worse than predicting none (1.04 against 0.54 J/m²). The dipole is unchecked. Where two metals' barriers were calculated to differ by 0.65 eV or more, the measured difference was typically a third of that, so a ranking of metals is the calculation's, and may not hold in real contacts. The 25 electron barriers that were calculated at 0.6 eV or less, with 1.5 eV or more for holes, were 0.5 eV too low on average. About a fifth of the library was added after this comparison: most of its magnets, ordered alloys and semimetals, every crystal of over 24 atoms, and those with Pr, Nd or a noble gas. Eleven electron barriers with those metals, seven of them Cr's, were then 0.77 eV off, or 0.43 without Cr on BN, which was 2.2 eV too low. Three more were stopped unfinished.", "properties": {"electron barrier": {"bar": "missed, with an error in a change of substrate of 0.63 eV, against a bar of 0.40 and 1.31 for predicting no change", "least_change_taken_as_resolved": "0.65 eV"}, "hole barrier": {"bar": "missed, with an error in a change of substrate of 0.80 eV, against a bar of 0.40 and 1.71 for predicting no change", "least_change_taken_as_resolved": "0.8 eV"}}, "failed": {"a barrier's change between two metals on one substrate": "an error of 0.44 eV, against a bar of 0.40 and 0.38 for predicting no change", "work of separation": "an error in a change of 1.04 J/m², against a bar of 0.45 and 0.54 for predicting no change"}}, "known_limit": "Against measurements of liquid metals on crystals with a gap, this method's works of separation did worse than predicting no change. They are those of ideal, clean faces, and can be many times the measured ones, above all on diamond, SiC and nitrides. Our DFT code often warns that a k-mesh, which is shifted off Γ, lacks the crystal's symmetry. For 107 bulk crystals with that warning, the HSE06 gaps were within 0.1 eV of VASP's. Its effect on the slabs is untested.", "warnings": ["Nothing tests how far the two crystals would react in time, or whether this interface could be grown. Other faces, endings or oxygen contents can give very different values."], "caution": "Some of these results are doubtful; see the notes after them.", "substrate": {"formula": "Ge", "space_group": "Fd-3m", "lattice_lengths_A": [5.658, 5.658, 5.658], "face": "(111)", "cells_in_the_ending": 1, "outer_planes_before_relaxing": "Ge, Ge at 0.8 Å", "hse06_gap_eV": 0.67, "r2scan_rvv10_gap_without_spin_orbit_coupling_eV": 0.44, "spin_orbit_coupling_included": true, "bare_ionisation_energy_eV": 5.11, "bare_electron_affinity_eV": 4.44}, "film": {"formula": "W", "space_group": "Pm-3n", "lattice_lengths_A": [5.037, 5.037, 5.037], "face": "(111)", "cells_in_the_ending": 1, "outer_planes_before_relaxing": "W₃, W at 0.7 Å, W₃ at 1.5 Å, W at 2.2 Å", "note": "The lattice lengths are the unstrained crystal's, and the bare levels the strained film's.", "bare_work_function_eV": 4.58}, "fit": "1 cell of W(111) on 3 of Ge(111), with [10-1] along [1-21], in 41.6 Å² and 77 atoms; the film is strained by −2.7% and −2.7% in the plane and +2.7% along its normal", "values": {"electron_barrier_eV": 0.63, "hole_barrier_eV": 0.04, "work_of_separation_J_per_m2": 3.86, "shortest_distance_across_A": 2.54, "interface_dipole_eV": -0.5}, "standard_errors": {"work_of_separation_J_per_m2": 0.03, "electron_barrier_eV": 0.28, "hole_barrier_eV": 0.28, "interface_dipole_eV": 0.25, "shortest_distance_across_A": 0.03}, "definitions": {"electron_barrier_eV": "The substrate's conduction edge less the Fermi level.", "hole_barrier_eV": "The Fermi level less the substrate's valence edge.", "work_of_separation_J_per_m2": "The energy to part the interface into two relaxed slabs, with the film still strained.", "shortest_distance_across_A": "The shortest distance between an atom of the substrate and one of the film.", "interface_dipole_eV": "How far joining raises the film's levels against the substrate's, from where a common vacuum level puts them.", "standard_errors": "Rough allowances for tied endings, a field in a slab, charge in r²SCAN's bands or a semimetal's gap on the k-mesh. They aren't statistical, and leave out the method's own error."}, "search": ["the learned potential PET-MAD, with D3's dispersion, relaxed 32 placings of 2 pairs of endings, and has a work of separation of 3.94 J/m² for this one", "Ge ends, before relaxing and in one cell of its face, in Ge, Ge at 0.8 Å", "W ends, before relaxing and in one cell of its face, in W₃, W at 0.7 Å, W₃ at 1.5 Å, W at 2.2 Å", "the far face of Ge, away from the interface, is capped with hydrogen, which the count of atoms includes"], "other_endings": ["in the same DFT with W ending in W, W₃ at 0.7 Å, W at 1.5 Å, W₃ at 2.2 Å, which ranks 0.07 J/m² behind: electron barrier 0.25 eV, hole barrier 0.42 eV, dipole −0.21 eV and work of separation 3.80 J/m², with a bare work function of 4.49 eV for W and W–Ge nearest across (its joined cell's furthest atom, of Ge, moved 0.91 Å; less sure, for charge in r²SCAN's own bands and states deep in a bare slab's gap)", "another pair of endings ties with the first, in this ranking or in the potential's alone, so its values could have come first"], "bonding": "shortest distance across 2.54 Å (W–Ge, the film's atom first); contacts within 1.17 times their covalent radii and 0.7 Å of both atoms' shortest: W–Ge 55.3 per nm² at 2.54–3.20 Å", "structure": {"cell_A": [[0.0, 6.93, 0.0], [-6.001, -3.465, 0.0], [0.0, 0.0, 48.0]], "symbols": "Ge Ge Ge Ge Ge Ge Ge Ge Ge Ge Ge Ge Ge Ge H Ge Ge Ge Ge Ge Ge Ge Ge Ge Ge Ge Ge Ge Ge H Ge Ge Ge Ge Ge Ge Ge Ge Ge Ge Ge Ge Ge Ge H W W W W W W W W W W W W W W W W W W W W W W W W W W W W W W W W", "substrate_atoms": 45, "positions_from_the_learned_potential_A": [[-1.99, 1.16, 8.58], [-3.99, 2.31, 9.36], [-3.99, 2.31, 11.8], [-3.99, 0.0, 12.62], [-4.0, 0.0, 15.07], [-2.0, 1.15, 15.89], [-2.0, 1.15, 18.34], [-4.0, 2.31, 19.16], [-4.0, 2.31, 21.61], [-4.0, 0.0, 22.42], [-4.03, -0.11, 24.89], [-2.0, 1.15, 25.46], [-1.4, 0.41, 27.66], [-2.55, 1.44, 29.64], [-1.99, 1.16, 7.04], [-3.99, 4.62, 8.58], [-5.99, -1.15, 9.36], [-5.99, -1.15, 11.8], [-5.99, 3.47, 12.62], [0.0, 0.0, 15.07], [-4.0, -2.31, 15.89], [-4.0, -2.31, 18.34], [-6.0, -1.15, 19.16], [-6.0, -1.15, 21.61], [0.0, 0.0, 22.42], [-5.91, 3.49, 24.84], [-4.03, 4.6, 26.06], [-4.07, 3.13, 28.58], [-0.21, 2.25, 28.78], [-3.99, 4.62, 7.04], [-5.99, 1.16, 8.58], [-1.99, 5.78, 9.36], [-1.99, 5.78, 11.8], [-1.99, 3.47, 12.62], [-2.0, 3.46, 15.07], [-0.0, 4.62, 15.89], [-0.0, 4.62, 18.34], [-2.0, 5.77, 19.16], [-2.0, 5.77, 21.61], [-2.0, 3.46, 22.42], [-2.08, 3.54, 24.91], [-0.01, 4.63, 25.62], [-0.44, 4.79, 28.02], [-3.41, -0.98, 28.49], [-5.99, 1.16, 7.04], [-0.44, 4.95, 40.96], [-0.94, 2.14, 40.45], [-2.61, -0.14, 40.45], [-3.76, 2.46, 40.45], [-4.44, -1.98, 39.8], [-1.89, 4.04, 39.06], [-0.5, -0.26, 39.05], [-4.92, 0.68, 39.05], [-2.44, 1.49, 38.2], [-2.93, -1.13, 37.53], [-4.45, 3.23, 37.53], [-5.92, -1.1, 37.53], [-0.44, 4.95, 36.78], [-3.94, 0.61, 36.04], [-2.44, 3.23, 36.04], [-0.92, 0.62, 36.04], [-4.44, -1.98, 35.29], [-4.93, 2.36, 34.55], [-0.43, 3.21, 34.54], [-1.94, -1.11, 34.54], [-2.44, 1.48, 33.81], [-5.94, -2.84, 33.05], [-4.43, -0.26, 33.05], [-2.94, 4.09, 33.06], [-0.44, 4.94, 32.32], [-0.96, 2.38, 31.6], [-2.38, -0.28, 31.6], [-3.97, 2.34, 31.65], [-4.45, -2.01, 30.74], [-1.99, 4.24, 30.04], [-0.28, 6.61, 30.06], [-5.0, 0.57, 30.14]], "relaxed_positions_A": [[-1.99, 1.16, 8.58], [-3.99, 2.31, 9.36], [-3.99, 2.31, 11.8], [-3.99, 0.0, 12.62], [-4.0, 0.0, 15.07], [-2.0, 1.15, 15.89], [-2.0, 1.15, 18.34], [-4.0, 2.31, 19.16], [-4.0, 2.31, 21.61], [-4.0, 0.0, 22.42], [-4.04, -0.07, 24.89], [-2.0, 1.18, 25.45], [-1.39, 0.37, 27.65], [-2.55, 1.46, 29.64], [-1.99, 1.16, 7.04], [-3.99, 4.62, 8.58], [-5.99, -1.15, 9.36], [-5.99, -1.15, 11.8], [-5.99, 3.47, 12.62], [0.0, 0.0, 15.07], [-4.0, -2.31, 15.89], [-4.0, -2.31, 18.34], [-6.0, -1.15, 19.16], [-6.0, -1.15, 21.61], [0.0, 0.0, 22.42], [-5.92, 3.52, 24.83], [-4.04, 4.64, 26.03], [-4.09, 3.16, 28.57], [-0.18, 2.23, 28.8], [-3.99, 4.62, 7.04], [-5.99, 1.16, 8.58], [-1.99, 5.78, 9.36], [-1.99, 5.78, 11.8], [-1.99, 3.47, 12.62], [-2.0, 3.46, 15.07], [0.0, 4.62, 15.89], [0.0, 4.62, 18.34], [-2.0, 5.77, 19.16], [-2.0, 5.77, 21.61], [-2.0, 3.46, 22.42], [-2.08, 3.57, 24.91], [-0.01, 4.66, 25.64], [-0.46, 4.76, 28.05], [-3.33, -1.01, 28.51], [-5.99, 1.16, 7.04], [-0.45, 4.95, 41.02], [-0.96, 2.13, 40.51], [-2.62, -0.15, 40.51], [-3.77, 2.45, 40.5], [-4.45, -1.99, 39.86], [-1.9, 4.03, 39.11], [-0.51, -0.27, 39.11], [-4.93, 0.67, 39.11], [-2.45, 1.48, 38.26], [-2.95, -1.14, 37.59], [-4.46, 3.22, 37.59], [-5.94, -1.11, 37.59], [-0.45, 4.94, 36.83], [-3.96, 0.6, 36.1], [-2.45, 3.22, 36.1], [-0.93, 0.61, 36.1], [-4.45, -1.99, 35.35], [-4.94, 2.34, 34.6], [-0.45, 3.2, 34.59], [-1.94, -1.11, 34.6], [-2.45, 1.48, 33.85], [-5.94, -2.86, 33.08], [-4.46, -0.27, 33.09], [-2.95, 4.1, 33.1], [-0.45, 4.93, 32.34], [-0.98, 2.36, 31.61], [-2.41, -0.27, 31.63], [-3.96, 2.34, 31.66], [-4.45, -2.01, 30.77], [-2.0, 4.19, 30.07], [-0.3, 6.62, 30.05], [-4.98, 0.54, 30.16]], "largest_force_eV_per_A": 0.052}, "notes_on_the_results": {"warnings": ["Alone, the slab of Ge has states deep in its gap, as a face that isn't fully reconstructed does. Its bare levels, the dipole and the work may therefore be far from a real surface's, and so may the line-up where the crystals hardly bond.", "The Fermi level has reached r²SCAN's own valence band, whose carriers hold it back, so the barriers are less sure. The edges are read just behind the relaxed atoms.", "The joined cell has rearranged, moving an atom of Ge in Ge by 1.8 Å, and another search could end elsewhere."]}, "run_times": ["structure search with the learned potential PET-MAD and D3 (77 atoms): 179 s on 16 vCPUs (AMD EPYC).", "r²SCAN+rVV10 potentials and edges of a bulk crystal in our DFT code (2 atoms): 3 s on 16 vCPUs (AMD EPYC).", "HSE06 band edges of a bulk crystal in our DFT code (2 atoms): 4 s on 16 vCPUs (AMD EPYC).", "r²SCAN+rVV10 relaxation of a slab in our DFT code, 5 runs (32 to 77 atoms): 76 to 505 s each on 16 vCPUs (AMD EPYC).", "r²SCAN+rVV10 single point of a slab in our DFT code, 5 runs (32 to 77 atoms): 28 to 237 s each on 16 vCPUs (AMD EPYC, Intel Xeon)."]}